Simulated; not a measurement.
{"material": "C2/m CuAl(001) on Fm-3m MnO(100)", "family": "metals on semiconductors and insulators", "design": {"substrate": "MnO", "film": "CuAl", "fit": 1}, "method": "One abrupt interface between two stoichiometric slabs in vacuum, at 0 K, with the film strained to the substrate. Indices are on the axes of each space group's standard setting. Each crystal was relaxed beforehand in r²SCAN+rVV10 in VASP. The learned potential PET-MAD ranked its faces and endings, and with D3 chose the arrangement, and but for magnetic metals and some other magnets set the film's thinning and inner displacements and each slab's far face, which DFT holds as they are. r²SCAN+rVV10 in our DFT code (PAW, 480 eV, dipole correction) relaxed up to 6 Å on each side of the interface, and the same atoms of each slab alone, for up to three pairs of endings. The values are those of the pair with the highest work of separation less the cost of its two cuts, which is the potential's less what the bare slabs gain in DFT. Band edges are those of the unstrained bulk crystals in HSE06, plus any spin–orbit shift from r²SCAN in VASP, lined up by the atoms' potentials in each slab's middle, and followed to the interface along any field there.", "check_against_measurements": {"summary": "The barriers were compared with published measurements on 249 pairs, whatever face was measured and with a pair's two barriers related by its measured gap, and were 0.45 eV off for electrons and 0.53 for holes (root mean square), with the largest misses on wide gaps. Their differences between two substrates under one metal beat predicting none, though for electrons only narrowly without the gaps of over 5 eV, but those between two metals on one substrate didn't: they were 0.44 eV off against 0.38, though 70% of those measured at 0.2 eV or more had the right sign. The works were compared with those of 62 pairs, mostly from liquid drops on ceramics or glass and then raised by 28% (the median by which the solid metals' calculated surface energies exceed their liquids' measured surface tensions), and were 0.76 J/m² too high on average, most of all on nitrides, SiC and diamond, and their differences were worse than predicting none (1.04 against 0.54 J/m²). The dipole is unchecked. Where two metals' barriers were calculated to differ by 0.65 eV or more, the measured difference was typically a third of that, so a ranking of metals is the calculation's, and may not hold in real contacts. The 25 electron barriers that were calculated at 0.6 eV or less, with 1.5 eV or more for holes, were 0.5 eV too low on average. About a fifth of the library was added after this comparison: most of its magnets, ordered alloys and semimetals, every crystal of over 24 atoms, and those with Pr, Nd or a noble gas. Eleven electron barriers with those metals, seven of them Cr's, were then 0.77 eV off, or 0.43 without Cr on BN, which was 2.2 eV too low. Three more were stopped unfinished.", "properties": {"electron barrier": {"bar": "missed, with an error in a change of substrate of 0.63 eV, against a bar of 0.40 and 1.31 for predicting no change", "least_change_taken_as_resolved": "0.65 eV"}, "hole barrier": {"bar": "missed, with an error in a change of substrate of 0.80 eV, against a bar of 0.40 and 1.71 for predicting no change", "least_change_taken_as_resolved": "0.8 eV"}}, "failed": {"a barrier's change between two metals on one substrate": "an error of 0.44 eV, against a bar of 0.40 and 0.38 for predicting no change", "work of separation": "an error in a change of 1.04 J/m², against a bar of 0.45 and 0.54 for predicting no change"}}, "known_limit": "Against measurements of liquid metals on crystals with a gap, this method's works of separation did worse than predicting no change. They are those of ideal, clean faces, and can be many times the measured ones, above all on diamond, SiC and nitrides. Our DFT code often warns that a k-mesh, which is shifted off Γ, lacks the crystal's symmetry. For 107 bulk crystals with that warning, the HSE06 gaps were within 0.1 eV of VASP's. Its effect on the slabs is untested.", "warnings": ["HSE06 can miss a magnet's gap by over 1 eV. It makes those of iron(III)'s and chromium(III)'s oxides too wide, and those of manganese(II)'s compounds too narrow.", "Nothing tests how far the two crystals would react in time, or whether this interface could be grown. Other faces, endings or oxygen contents can give very different values."], "substrate": {"formula": "MnO", "space_group": "Fm-3m", "lattice_lengths_A": [4.399, 4.399, 4.399], "face": "(100)", "cells_in_the_ending": 1, "outer_planes_before_relaxing": "Mn₂O₂, Mn₂O₂ at 2.2 Å", "on_the_relaxed_bare_face": "each element's outermost atom lies at a depth of 0.0 Å for O and 0.0 Å for Mn", "space_group_note": "The group is that without the spins. The cell was relaxed in a magnetic order of lower symmetry.", "hse06_gap_eV": 3.01, "r2scan_rvv10_gap_without_spin_orbit_coupling_eV": 1.68, "spin_orbit_coupling_included": false, "bare_ionisation_energy_eV": 5.03, "bare_electron_affinity_eV": 2.02}, "film": {"formula": "CuAl", "space_group": "C2/m", "lattice_lengths_A": [11.932, 4.062, 6.834], "face": "(001)", "cells_in_the_ending": 1, "outer_planes_before_relaxing": "CuAl₂, Cu₂ at 1.3 Å, Al₂ at 2.7 Å", "on_the_relaxed_bare_face": "each element's outermost atom lies at a depth of 0.0 Å for Cu and 0.0 Å for Al", "note": "The lattice lengths are the unstrained crystal's, and the bare levels the strained film's.", "bare_work_function_eV": 4.07}, "fit": "3 cells of CuAl(001) on 4 of MnO(100), with [1-30] along [001], in 77.4 Å² and 234 atoms; the film is strained by +3.2% and +3.1% in the plane and −2.1% along its normal", "values": {"electron_barrier_eV": 0.61, "hole_barrier_eV": 2.4, "work_of_separation_J_per_m2": 1.43, "shortest_distance_across_A": 1.89, "interface_dipole_eV": 1.44}, "standard_errors": {"work_of_separation_J_per_m2": 0.12, "electron_barrier_eV": 0.39, "hole_barrier_eV": 0.39, "interface_dipole_eV": 0.15, "shortest_distance_across_A": 0.13}, "definitions": {"electron_barrier_eV": "The substrate's conduction edge less the Fermi level.", "hole_barrier_eV": "The Fermi level less the substrate's valence edge.", "work_of_separation_J_per_m2": "The energy to part the interface into two relaxed slabs, with the film still strained.", "shortest_distance_across_A": "The shortest distance between an atom of the substrate and one of the film.", "interface_dipole_eV": "How far joining raises the film's levels against the substrate's, from where a common vacuum level puts them.", "standard_errors": "Rough allowances for tied endings, a field in a slab, charge in r²SCAN's bands or a semimetal's gap on the k-mesh. They aren't statistical, and leave out the method's own error."}, "search": ["the learned potential PET-MAD, with D3's dispersion, relaxed 48 placings of 3 pairs of endings, and has a work of separation of 1.03 J/m² for this one", "MnO ends, before relaxing and in one cell of its face, in Mn₂O₂, Mn₂O₂ at 2.2 Å", "CuAl ends, before relaxing and in one cell of its face, in CuAl₂, Cu₂ at 1.3 Å, Al₂ at 2.7 Å", "the potential has no spin, and was given Mg in place of Mn", "in the search, magnetic MnO kept its bulk's structure throughout"], "other_endings": ["in the same DFT with CuAl ending in Cu₂, Al₂ at 1.4 Å, Al at 1.7 Å, Cu₂ at 3.0 Å, which ranks 0.22 J/m² behind: electron barrier 1.38 eV, hole barrier 1.63 eV, dipole +1.13 eV and work of separation 1.20 J/m², with a bare work function of 4.54 eV for CuAl and Cu–O nearest across (its joined cell's furthest atom, of Cu, moved 0.38 Å)", "in the same DFT with CuAl ending in Cu₂, CuAl₂ at 1.3 Å, Cu₂ at 2.7 Å, which ranks 0.39 J/m² behind: electron barrier 1.41 eV, hole barrier 1.60 eV, dipole +1.34 eV and work of separation 1.17 J/m², with a bare work function of 4.77 eV for CuAl and Cu–O nearest across (its joined cell's furthest atom, of Cu, moved 0.53 Å)", "another pair of endings ties with the first, in this ranking or in the potential's alone, so its values could have come first"], "bonding": "shortest distance across 1.89 Å (Al–O, the film's atom first); contacts within 1.17 times their covalent radii and 0.7 Å of both atoms' shortest: Al–O 5.2 per nm² at 1.89–1.91 Å, Cu–Mn 5.2 per nm² at 2.52–3.14 Å, Al–Mn 5.2 per nm² at 2.79–2.99 Å", "magnetism": ["bulk MnO is antiferromagnetic, with 4.4 µB on Mn, which came lowest from 3 collinear starts in VASP's r²SCAN before it was relaxed, by 50 meV for each magnetic atom; longer and non-collinear orders weren't tried, and the real crystal's may differ", "in our DFT code's spheres, which differ from VASP's, its magnetic atoms nearest the interface have 3.9 to 4.0 µB on Mn, against 4.1 µB on Mn at the bare face; inside the slab they have 4.1 to 4.2 µB on Mn", "MnO's cells are counted as magnetic ones, and its slab's moments needn't cancel", "with spins started as in the bulk, the joined cell has −0.3 µB, and its parts 0.0"], "moments_of_the_structures_atoms_bohr_magnetons": [4.16, 0.04, -4.16, -0.04, 4.16, -0.01, -4.16, 0.01, 4.16, 0.0, -4.16, -0.0, 4.16, -0.0, -4.16, -0.0, 4.16, -0.0, -4.16, -0.0, 4.14, 0.0, -4.16, -0.01, 4.14, 0.0, -4.13, 0.0, 4.09, 0.0, -3.96, -0.0, 4.05, -0.02, -4.01, 0.02, 4.16, 0.04, -4.16, -0.04, 4.16, -0.01, -4.16, 0.01, 4.16, 0.0, -4.16, -0.0, 4.16, -0.0, -4.16, 0.0, 4.16, -0.0, -4.16, -0.0, 4.14, -0.0, -4.16, 0.0, 4.13, 0.0, -4.15, 0.0, 4.09, 0.0, -3.96, -0.01, 3.91, -0.02, -4.03, 0.01, 4.16, 0.04, -4.16, -0.04, 4.16, -0.01, -4.16, 0.01, 4.16, 0.0, -4.16, -0.0, 4.16, -0.0, -4.16, 0.0, 4.16, -0.0, -4.16, 0.0, 4.16, -0.0, -4.13, 0.0, 4.13, -0.01, -4.15, -0.0, 3.99, 0.0, -4.09, -0.01, 3.9, -0.03, -4.03, 0.04, 4.16, 0.04, -4.16, -0.04, 4.16, -0.01, -4.16, 0.01, 4.16, 0.0, -4.16, -0.0, 4.16, 0.0, -4.16, 0.0, 4.16, -0.0, -4.16, 0.0, 4.16, -0.0, -4.14, 0.0, 4.14, -0.01, -4.08, -0.0, 3.99, -0.02, -4.09, 0.02, 4.01, -0.03, -4.01, 0.04, 0.0, 0.0, -0.0, -0.0, 0.0, -0.0, 0.0, -0.0, 0.0, 0.0, 0.0, -0.0, 0.0, 0.0, 0.0, 0.0, 0.0, 0.0, 0.0, 0.0, 0.0, 0.0, 0.0, 0.01, -0.01, -0.0, -0.0, 0.0, 0.01, -0.0, 0.0, 0.0, -0.0, -0.0, 0.0, 0.0, 0.0, -0.0, -0.0, 0.0, 0.0, 0.0, -0.0, 0.0, 0.0, 0.0, -0.0, -0.0, 0.0, 0.0, -0.0, 0.0, 0.0, 0.01, -0.02, -0.01, -0.0, 0.0, 0.02, 0.03, 0.0, 0.0, -0.0, 0.0, 0.0, 0.0, 0.0, 0.0, 0.0, 0.0, -0.0, -0.0, 0.0, 0.0, -0.0, 0.0, 0.0, 0.0, -0.0, 0.0, -0.0, 0.0, -0.0, 0.01, -0.01, -0.0, -0.01, 0.01, 0.02, -0.0], "structure": {"cell_A": [[6.282, 6.158, 0.0], [-6.282, 6.158, 0.0], [0.0, 0.0, 48.0]], "symbols": "Mn O Mn O Mn O Mn O Mn O Mn O Mn O Mn O Mn O Mn O Mn O Mn O Mn O Mn O Mn O Mn O Mn O Mn O Mn O Mn O Mn O Mn O Mn O Mn O Mn O Mn O Mn O Mn O Mn O Mn O Mn O Mn O Mn O Mn O Mn O Mn O Mn O Mn O Mn O Mn O Mn O Mn O Mn O Mn O Mn O Mn O Mn O Mn O Mn O Mn O Mn O Mn O Mn O Mn O Mn O Mn O Mn O Mn O Mn O Mn O Mn O Mn O Mn O Mn O Mn O Mn O Mn O Mn O Mn O Mn O Mn O Mn O Cu Cu Al Al Al Cu Cu Al Cu Al Cu Cu Al Al Al Cu Cu Al Cu Al Cu Cu Al Al Al Cu Cu Al Cu Al Cu Cu Al Al Al Cu Cu Al Cu Al Cu Cu Al Al Al Cu Cu Al Cu Al Cu Cu Al Al Al Cu Cu Al Cu Al Cu Cu Al Al Al Cu Cu Al Cu Al Cu Cu Al Al Al Cu Cu Al Cu Al Cu Cu Al Al Al Cu Cu Al Cu Al", "substrate_atoms": 144, "positions_from_the_learned_potential_A": [[3.14, 5.66, 6.65], [-1.57, 7.2, 6.65], [-3.14, 8.73, 6.65], [-1.57, 10.27, 6.65], [-1.57, 7.26, 8.85], [-3.14, 8.8, 8.85], [-1.57, 10.34, 8.85], [3.14, 5.72, 8.85], [-3.14, 8.86, 11.05], [-1.57, 10.4, 11.05], [3.14, 5.78, 11.05], [-1.57, 7.32, 11.05], [-1.57, 10.46, 13.25], [3.14, 5.84, 13.25], [-1.57, 7.38, 13.25], [-3.14, 8.92, 13.25], [3.14, 5.91, 15.44], [-1.57, 7.45, 15.44], [-3.14, 8.99, 15.44], [-1.57, 10.53, 15.44], [-1.57, 7.51, 17.64], [-3.14, 9.05, 17.64], [-1.57, 10.59, 17.64], [3.14, 5.97, 17.64], [-3.14, 9.11, 19.84], [-1.57, 10.65, 19.84], [3.14, 6.03, 19.84], [-1.57, 7.57, 19.84], [-1.57, 10.71, 22.04], [3.14, 6.1, 22.04], [-1.57, 7.63, 22.04], [-3.14, 9.17, 22.04], [-3.14, 6.16, 24.24], [-1.57, 7.7, 24.24], [3.14, 3.08, 24.24], [4.71, 4.62, 24.24], [0.0, 5.66, 6.65], [-4.71, 7.2, 6.65], [0.0, 2.58, 6.65], [1.57, 4.12, 6.65], [-4.71, 7.26, 8.85], [0.0, 2.64, 8.85], [1.57, 4.18, 8.85], [0.0, 5.72, 8.85], [0.0, 2.7, 11.05], [1.57, 4.24, 11.05], [0.0, 5.78, 11.05], [-4.71, 7.32, 11.05], [1.57, 4.3, 13.25], [0.0, 5.84, 13.25], [-4.71, 7.38, 13.25], [0.0, 2.76, 13.25], [0.0, 5.91, 15.44], [-4.71, 7.45, 15.44], [0.0, 2.83, 15.44], [1.57, 4.37, 15.44], [-4.71, 7.51, 17.64], [0.0, 2.89, 17.64], [1.57, 4.43, 17.64], [0.0, 5.97, 17.64], [0.0, 2.95, 19.84], [1.57, 4.49, 19.84], [0.0, 6.03, 19.84], [-4.71, 7.57, 19.84], [1.57, 4.56, 22.04], [0.0, 6.1, 22.04], [-4.71, 7.63, 22.04], [0.0, 3.02, 22.04], [0.0, 0.0, 24.24], [-4.71, 7.7, 24.24], [0.0, 3.08, 24.24], [1.57, 4.62, 24.24], [0.0, 11.81, 6.65], [1.57, 7.2, 6.65], [0.0, 8.73, 6.65], [1.57, 10.27, 6.65], [1.57, 7.26, 8.85], [0.0, 8.8, 8.85], [1.57, 10.34, 8.85], [0.0, 11.88, 8.85], [0.0, 8.86, 11.05], [1.57, 10.4, 11.05], [0.0, 11.94, 11.05], [1.57, 7.32, 11.05], [1.57, 10.46, 13.25], [0.0, 12.0, 13.25], [1.57, 7.38, 13.25], [0.0, 8.92, 13.25], [0.0, 12.06, 15.44], [1.57, 7.45, 15.44], [0.0, 8.99, 15.44], [1.57, 10.53, 15.44], [1.57, 7.51, 17.64], [0.0, 9.05, 17.64], [1.57, 10.59, 17.64], [0.0, 12.13, 17.64], [0.0, 9.11, 19.84], [1.57, 10.65, 19.84], [0.0, 12.19, 19.84], [1.57, 7.57, 19.84], [1.57, 10.71, 22.04], [0.0, 12.25, 22.04], [1.57, 7.63, 22.04], [0.0, 9.17, 22.04], [0.0, 6.16, 24.24], [1.57, 7.7, 24.24], [0.0, 9.24, 24.24], [-4.71, 4.62, 24.24], [-3.14, 5.66, 6.65], [4.71, 7.2, 6.65], [3.14, 8.73, 6.65], [-1.57, 4.12, 6.65], [4.71, 7.26, 8.85], [3.14, 8.8, 8.85], [-1.57, 4.18, 8.85], [-3.14, 5.72, 8.85], [3.14, 8.86, 11.05], [-1.57, 4.24, 11.05], [-3.14, 5.78, 11.05], [4.71, 7.32, 11.05], [-1.57, 4.3, 13.25], [-3.14, 5.84, 13.25], [4.71, 7.38, 13.25], [3.14, 8.92, 13.25], [-3.14, 5.91, 15.44], [4.71, 7.45, 15.44], [3.14, 8.99, 15.44], [-1.57, 4.37, 15.44], [4.71, 7.51, 17.64], [3.14, 9.05, 17.64], [-1.57, 4.43, 17.64], [-3.14, 5.97, 17.64], [3.14, 9.11, 19.84], [-1.57, 4.49, 19.84], [-3.14, 6.03, 19.84], [4.71, 7.57, 19.84], [-1.57, 4.56, 22.04], [-3.14, 6.1, 22.04], [4.71, 7.63, 22.04], [3.14, 9.17, 22.04], [3.14, 6.16, 24.24], [4.71, 7.7, 24.24], [3.14, 9.24, 24.24], [-1.57, 4.62, 24.24], [-0.95, 3.5, 41.35], [1.14, 1.93, 41.27], [-0.95, 5.86, 40.37], [1.14, 4.1, 40.39], [-0.96, 1.55, 39.98], [1.14, 5.66, 38.63], [-0.95, 4.02, 38.67], [-5.14, 6.5, 37.48], [-0.95, 1.78, 37.43], [1.14, 3.24, 37.44], [1.14, 5.7, 36.17], [-0.95, 3.99, 36.12], [-0.95, 1.86, 34.89], [-0.95, 5.93, 34.69], [1.14, 3.85, 34.49], [1.14, 1.71, 33.26], [5.33, 6.16, 33.22], [-0.95, 2.44, 31.98], [1.14, 3.92, 31.95], [-0.95, 5.39, 31.91], [1.12, 1.68, 30.69], [5.34, 6.16, 30.62], [1.05, 3.96, 29.38], [-0.98, 1.92, 29.11], [-1.06, 5.94, 29.06], [-0.84, 3.81, 27.53], [1.08, 2.32, 27.46], [1.3, 4.74, 26.33], [3.19, 6.17, 26.9], [-1.18, 1.39, 26.31], [3.24, 3.5, 41.35], [-0.95, 8.09, 41.27], [3.23, 5.86, 40.37], [-0.95, 10.26, 40.39], [-3.05, 7.71, 39.98], [5.33, 5.66, 38.63], [3.23, 4.02, 38.67], [-0.95, 6.5, 37.48], [-3.05, 7.94, 37.43], [-0.95, 9.4, 37.44], [5.33, 5.7, 36.17], [3.24, 3.99, 36.12], [-3.04, 8.01, 34.89], [3.24, 5.93, 34.69], [-0.95, 10.0, 34.49], [-0.95, 7.87, 33.26], [-3.04, 6.16, 33.22], [-3.04, 8.6, 31.98], [-0.95, 10.07, 31.95], [3.24, 5.39, 31.91], [-0.92, 7.82, 30.68], [-3.06, 6.16, 30.61], [-0.8, 10.11, 29.42], [-3.04, 8.28, 29.35], [3.26, 5.79, 29.21], [3.2, 3.78, 27.61], [-0.87, 8.52, 27.47], [-1.15, 10.92, 26.42], [-5.26, 6.14, 26.62], [-3.01, 7.47, 26.87], [1.14, 9.66, 41.35], [3.23, 8.09, 41.27], [-5.14, 5.86, 40.37], [-3.05, 4.1, 40.39], [1.14, 7.71, 39.98], [-3.05, 5.66, 38.63], [1.14, 10.17, 38.67], [3.24, 6.5, 37.48], [1.14, 7.94, 37.43], [-3.05, 3.24, 37.44], [-3.04, 5.7, 36.17], [1.14, 10.15, 36.12], [1.14, 8.01, 34.89], [-5.14, 5.93, 34.69], [-3.04, 3.85, 34.49], [3.24, 7.87, 33.26], [1.14, 6.16, 33.22], [1.14, 8.6, 31.98], [-3.04, 3.92, 31.95], [-5.14, 5.39, 31.91], [3.24, 7.82, 30.67], [1.12, 6.13, 30.63], [-3.22, 3.91, 29.54], [1.15, 7.97, 29.05], [-5.09, 6.04, 29.0], [1.08, 10.0, 27.62], [3.22, 8.55, 27.57], [-3.01, 4.86, 27.0], [-0.76, 6.17, 26.72], [1.32, 7.56, 26.26]], "relaxed_positions_A": [[3.14, 5.66, 6.65], [-1.57, 7.2, 6.65], [-3.14, 8.73, 6.65], [-1.57, 10.27, 6.65], [-1.57, 7.26, 8.85], [-3.14, 8.8, 8.85], [-1.57, 10.34, 8.85], [3.14, 5.72, 8.85], [-3.14, 8.86, 11.05], [-1.57, 10.4, 11.05], [3.14, 5.78, 11.05], [-1.57, 7.32, 11.05], [-1.57, 10.46, 13.25], [3.14, 5.84, 13.25], [-1.57, 7.38, 13.25], [-3.14, 8.92, 13.25], [3.14, 5.91, 15.44], [-1.57, 7.45, 15.44], [-3.14, 8.99, 15.44], [-1.57, 10.53, 15.44], [-1.57, 7.51, 17.64], [-3.14, 9.05, 17.64], [-1.57, 10.59, 17.64], [3.14, 5.97, 17.64], [-3.14, 9.14, 19.84], [-1.58, 10.66, 19.84], [3.14, 6.03, 19.85], [-1.56, 7.58, 19.82], [-1.56, 10.71, 22.07], [3.15, 6.11, 22.24], [-1.59, 7.66, 21.96], [-3.13, 9.28, 22.05], [-3.15, 6.17, 24.34], [-1.58, 7.71, 23.98], [3.15, 2.94, 24.36], [4.79, 4.54, 24.47], [0.0, 5.66, 6.65], [-4.71, 7.2, 6.65], [0.0, 2.58, 6.65], [1.57, 4.12, 6.65], [-4.71, 7.26, 8.85], [0.0, 2.64, 8.85], [1.57, 4.18, 8.85], [0.0, 5.72, 8.85], [0.0, 2.7, 11.05], [1.57, 4.24, 11.05], [0.0, 5.78, 11.05], [-4.71, 7.32, 11.05], [1.57, 4.3, 13.25], [0.0, 5.84, 13.25], [-4.71, 7.38, 13.25], [0.0, 2.76, 13.25], [0.0, 5.91, 15.44], [-4.71, 7.45, 15.44], [0.0, 2.83, 15.44], [1.57, 4.37, 15.44], [-4.71, 7.51, 17.64], [0.0, 2.89, 17.64], [1.57, 4.43, 17.64], [0.0, 5.97, 17.64], [0.0, 2.96, 19.84], [1.59, 4.51, 19.85], [0.02, 6.03, 19.85], [-4.72, 7.58, 19.82], [1.58, 4.56, 22.08], [0.1, 6.1, 22.06], [-4.67, 7.67, 21.95], [-0.0, 3.03, 22.01], [0.22, 0.01, 24.18], [-4.68, 7.71, 23.97], [0.01, 3.1, 24.19], [1.55, 4.53, 24.46], [0.0, 11.81, 6.65], [1.57, 7.2, 6.65], [0.0, 8.73, 6.65], [1.57, 10.27, 6.65], [1.57, 7.26, 8.85], [0.0, 8.8, 8.85], [1.57, 10.34, 8.85], [0.0, 11.88, 8.85], [0.0, 8.86, 11.05], [1.57, 10.4, 11.05], [0.0, 11.94, 11.05], [1.57, 7.32, 11.05], [1.57, 10.46, 13.25], [0.0, 12.0, 13.25], [1.57, 7.38, 13.25], [0.0, 8.92, 13.25], [0.0, 12.06, 15.44], [1.57, 7.45, 15.44], [0.0, 8.99, 15.44], [1.57, 10.53, 15.44], [1.57, 7.51, 17.64], [0.0, 9.05, 17.64], [1.57, 10.59, 17.64], [0.0, 12.13, 17.64], [0.01, 9.11, 19.84], [1.56, 10.64, 19.81], [-0.01, 12.19, 19.85], [1.59, 7.55, 19.84], [1.62, 10.72, 21.96], [-0.09, 12.25, 22.04], [1.59, 7.64, 22.06], [0.02, 9.18, 22.01], [-0.22, 6.17, 24.21], [1.55, 7.8, 24.45], [0.01, 9.24, 24.19], [-4.68, 4.58, 24.0], [-3.14, 5.66, 6.65], [4.71, 7.2, 6.65], [3.14, 8.73, 6.65], [-1.57, 4.12, 6.65], [4.71, 7.26, 8.85], [3.14, 8.8, 8.85], [-1.57, 4.18, 8.85], [-3.14, 5.72, 8.85], [3.14, 8.86, 11.05], [-1.57, 4.24, 11.05], [-3.14, 5.78, 11.05], [4.71, 7.32, 11.05], [-1.57, 4.3, 13.25], [-3.14, 5.84, 13.25], [4.71, 7.38, 13.25], [3.14, 8.92, 13.25], [-3.14, 5.91, 15.44], [4.71, 7.45, 15.44], [3.14, 8.99, 15.44], [-1.57, 4.37, 15.44], [4.71, 7.51, 17.64], [3.14, 9.05, 17.64], [-1.57, 4.43, 17.64], [-3.14, 5.97, 17.64], [3.15, 9.09, 19.84], [-1.55, 4.48, 19.82], [-3.14, 6.03, 19.8], [4.7, 7.55, 19.84], [-1.61, 4.57, 21.97], [-3.13, 6.09, 21.92], [4.71, 7.64, 22.06], [3.15, 9.09, 22.02], [3.17, 6.16, 24.38], [4.8, 7.77, 24.46], [3.15, 9.39, 24.42], [-1.59, 4.58, 24.01], [-0.97, 3.5, 41.42], [1.12, 1.92, 41.33], [-0.97, 5.85, 40.44], [1.12, 4.09, 40.46], [-0.97, 1.54, 40.05], [1.12, 5.65, 38.69], [-0.97, 4.01, 38.74], [-5.16, 6.49, 37.55], [-0.97, 1.78, 37.5], [1.12, 3.24, 37.51], [1.13, 5.69, 36.24], [-0.97, 3.98, 36.19], [-0.97, 1.85, 34.96], [-0.97, 5.92, 34.76], [1.13, 3.84, 34.56], [1.12, 1.71, 33.33], [5.31, 6.16, 33.28], [-0.97, 2.44, 32.05], [1.13, 3.91, 32.01], [-0.97, 5.39, 31.98], [1.11, 1.66, 30.74], [5.33, 6.15, 30.68], [1.06, 3.96, 29.43], [-1.0, 1.89, 29.13], [-1.06, 5.97, 29.07], [-0.9, 3.86, 27.65], [1.04, 2.29, 27.53], [1.25, 4.72, 26.33], [3.19, 6.17, 26.9], [-1.13, 1.4, 26.31], [3.22, 3.5, 41.42], [-0.97, 8.08, 41.33], [3.22, 5.85, 40.44], [-0.97, 10.25, 40.46], [-3.07, 7.7, 40.05], [5.31, 5.65, 38.69], [3.22, 4.01, 38.74], [-0.97, 6.49, 37.55], [-3.07, 7.93, 37.5], [-0.97, 9.39, 37.51], [5.31, 5.69, 36.24], [3.22, 3.98, 36.19], [-3.06, 8.01, 34.96], [3.22, 5.92, 34.76], [-0.97, 10.0, 34.56], [-0.97, 7.87, 33.33], [-3.06, 6.16, 33.28], [-3.06, 8.59, 32.05], [-0.97, 10.07, 32.01], [3.22, 5.39, 31.98], [-0.95, 7.81, 30.74], [-3.06, 6.16, 30.7], [-0.88, 10.12, 29.44], [-3.06, 8.21, 29.33], [3.23, 5.85, 29.23], [3.2, 3.83, 27.7], [-0.9, 8.48, 27.51], [-1.15, 10.88, 26.34], [-5.29, 6.15, 26.64], [-3.07, 7.54, 26.76], [1.13, 9.66, 41.42], [3.22, 8.08, 41.33], [-5.16, 5.85, 40.44], [-3.06, 4.09, 40.46], [1.12, 7.7, 40.05], [-3.06, 5.65, 38.69], [1.12, 10.17, 38.74], [3.22, 6.49, 37.55], [1.12, 7.93, 37.5], [-3.06, 3.24, 37.51], [-3.06, 5.69, 36.24], [1.13, 10.14, 36.19], [1.13, 8.01, 34.96], [-5.16, 5.92, 34.76], [-3.06, 3.84, 34.56], [3.22, 7.87, 33.33], [1.13, 6.16, 33.28], [1.13, 8.59, 32.05], [-3.06, 3.91, 32.01], [-5.16, 5.39, 31.98], [3.22, 7.82, 30.74], [1.11, 6.14, 30.69], [-3.12, 3.91, 29.55], [1.14, 8.0, 29.1], [-5.08, 6.02, 29.04], [1.06, 10.03, 27.68], [3.21, 8.51, 27.6], [-3.06, 4.84, 26.94], [-0.86, 6.16, 26.68], [1.24, 7.56, 26.3]], "largest_force_eV_per_A": 0.076}, "run_times": ["structure search with the learned potential PET-MAD and D3 (234 atoms): 281 s on 16 vCPUs (AMD EPYC).", "r²SCAN+rVV10 potentials and edges of a bulk crystal in our DFT code (4 atoms): 5 s on 16 vCPUs (AMD EPYC).", "HSE06 band edges of a bulk crystal in our DFT code (4 atoms): 9 s on 16 vCPUs (AMD EPYC).", "r²SCAN+rVV10 relaxation of a slab in our DFT code, 9 runs (90 to 234 atoms): 67 to 3,802 s each on 16 vCPUs (AMD EPYC, Intel Xeon).", "r²SCAN+rVV10 single point of a slab in our DFT code, 7 runs (90 to 234 atoms): 29 to 1,150 s each on 16 vCPUs (AMD EPYC, Intel Xeon)."]}